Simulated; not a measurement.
{"series": "Adsorption of C2H4 on wurtzite ZnO(10-10)", "what_changes": "how the surface is ended", "about": "These values are gathered from the members' own records, and the series may have further members that aren't given here. A pair of members is compared in the methods that have both. The methods disagree on it if two put it in opposite orders, each by more than any stated margin, and it's otherwise too close to tell if one is within that margin. Signs are counted likewise. A percentage is null where the mean size is within the margin. Agreement between methods doesn't show that they're right.", "quantities": [{"quantity": "adsorption energy, in eV", "methods_and_checks": ["Plane-wave PAW DFT, with one adsorbate in a periodic slab's cell. A learned potential proposed the poses, r²SCAN+rVV10 relaxed the best, and the other functionals took its lowest structure, which they relaxed again on metals and left as it was elsewhere, so another form may be lower in them. Each value is for the lowest structure found in which the adsorbate stays whole, counted from the clean slab and the free adsorbate, and is negative for binding. A member that reacted in every start, or in effect in its lowest structure, is missing. Reactions weren't searched for and no barrier was calculated, so a member with no remark on a lower product may be only metastable too. Members can also differ in their cell, as each one's coverage shows, and unlike surfaces in their slab's thickness and in how fully they're ended."], "members": [{"member": "bare wurtzite ZnO(10-10)", "note": "0.7 per nm²; C bonded to the surface's Zn at 2.36 Å", "r²SCAN+rVV10": -0.86, "rev-vdW-DF2": -0.7, "RPBE-D3": -0.79, "HSE06-D3": -0.76, "ωB97M-V": -0.81}, {"member": "fluorinated wurtzite ZnO(10-10), with 11.9 F per nm²", "note": "0.7 per nm²; C bonded to the surface's Zn at 2.29 Å, with 1 Zn–O bond of the slab opened; counted from a metastable form of the clean slab; its class is unchecked against measurements", "r²SCAN+rVV10": -0.66, "rev-vdW-DF2": -0.62, "RPBE-D3": -0.63, "HSE06-D3": -0.63, "ωB97M-V": -0.64}, {"member": "hydroxylated wurtzite ZnO(10-10), with 3.0 terminal OH, 3.0 bridging OH and 3.0 H₂O per nm²", "note": "0.7 per nm²; no bond to the surface; its class is unchecked against measurements", "r²SCAN+rVV10": -0.34, "rev-vdW-DF2": -0.26, "RPBE-D3": -0.35, "HSE06-D3": -0.33, "ωB97M-V": -0.32}], "agreement": {"margin": 0.05, "all methods": {"on_each_member's_sign": {"agree": 3, "disagree": 0}, "on_each_pair's_order": {"agree": 3, "disagree": 0}}, "rev-vdW-DF2 against r²SCAN+rVV10": {"on_each_member's_sign": {"agree": 3, "disagree": 0}, "on_each_pair's_order": {"agree": 3, "disagree": 0}, "mean_difference": 0.0933, "mean_absolute_difference_as_percent_of_the_mean_size": 15.1, "mean_absolute_difference_in_changes_between_members_as_percent_of_their_mean_size": 23.1}, "RPBE-D3 against r²SCAN+rVV10": {"on_each_member's_sign": {"agree": 3, "disagree": 0}, "on_each_pair's_order": {"agree": 3, "disagree": 0}, "mean_difference": 0.03, "mean_absolute_difference_as_percent_of_the_mean_size": 5.9, "mean_absolute_difference_in_changes_between_members_as_percent_of_their_mean_size": 15.4}, "HSE06-D3 against r²SCAN+rVV10": {"on_each_member's_sign": {"agree": 3, "disagree": 0}, "on_each_pair's_order": {"agree": 3, "disagree": 0}, "mean_difference": 0.0467, "mean_absolute_difference_as_percent_of_the_mean_size": 7.5, "mean_absolute_difference_in_changes_between_members_as_percent_of_their_mean_size": 17.3}, "ωB97M-V against r²SCAN+rVV10": {"on_each_member's_sign": {"agree": 3, "disagree": 0}, "on_each_pair's_order": {"agree": 3, "disagree": 0}, "mean_difference": 0.03, "mean_absolute_difference_as_percent_of_the_mean_size": 4.8, "mean_absolute_difference_in_changes_between_members_as_percent_of_their_mean_size": 5.8}}}]}